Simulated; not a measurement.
{"material": "Cmc2₁ SrBi₂Ta₂O₉(100) on I-4 ZnAl₂Se₄(100)", "family": "junctions of semiconductors and insulators", "design": {"substrate": "ZnAl2Se4", "film": "SrBi2Ta2O9", "fit": 1}, "method": "One abrupt interface between two stoichiometric slabs in vacuum, at 0 K, with the film strained to the substrate. Indices are on the axes of each space group's standard setting. Each crystal was relaxed beforehand in r²SCAN+rVV10 in VASP. The learned potential PET-MAD ranked its faces and endings, and with D3 chose the arrangement, and but for magnetic metals and some other magnets set the film's thinning and inner displacements and each slab's far face, which DFT holds as they are. r²SCAN+rVV10 in our DFT code (PAW, 480 eV, dipole correction) relaxed up to 6 Å on each side of the interface, and the same atoms of each slab alone, for up to three pairs of endings. The values are those of the pair with the highest work of separation less the cost of its two cuts, which is the potential's less what the bare slabs gain in DFT. Band edges are those of the unstrained bulk crystals in HSE06, plus any spin–orbit shift from r²SCAN in VASP, lined up by the atoms' potentials in each slab's middle, and followed to the interface along any field there.", "check_against_measurements": {"summary": "The valence offsets were compared with published measurements on 103 pairs, whatever face was measured, and the conduction offsets on 40, many of them derived from measured gaps. They were 0.91 and 0.93 eV off (root mean square). Half of the valence offsets were within 0.38 eV, but 19 missed by over 1 eV, and the worst by 3.9 eV. Sorted afterwards, those with a face that is said to be made neutral by a partly filled plane, or with a warning of a field, did no better than predicting no change, and those with a gap of over 6 eV were about 1.2 eV off. The work and the dipole are unchecked. About a fifth of the library was added after this comparison: most of its magnets, ordered alloys and semimetals, every crystal of over 24 atoms, and those with Pr, Nd or a noble gas.", "properties": {"valence offset": {"bar": "missed, with a mean error in a change of 0.92 eV, against a bar of 0.35 and 1.76 for predicting no change", "least_change_taken_as_resolved": "0.95 eV"}, "conduction offset": {"bar": "missed, with a mean error in a change of 0.70 eV, against a bar of 0.35 and 1.42 for predicting no change", "least_change_taken_as_resolved": "0.95 eV"}}}, "known_limit": "Our DFT code often warns that a k-mesh, which is shifted off Γ, lacks the crystal's symmetry. For 107 bulk crystals with that warning, the HSE06 gaps were within 0.1 eV of VASP's. Its effect on the slabs is untested.", "warnings": ["Only those faces of SrBi₂Ta₂O₉ that have small cells were tried, so it may have one of lower energy.", "Nothing tests how far the two crystals would react in time, or whether this interface could be grown. Other faces, endings or oxygen contents can give very different values."], "caution": "Some of these results are doubtful; see the notes after them.", "substrate": {"formula": "ZnAl2Se4", "space_group": "I-4", "lattice_lengths_A": [5.543, 5.543, 10.852], "face": "(100)", "cells_in_the_ending": 1, "outer_planes_before_relaxing": "Se₂, ZnAl₂ at 1.5 Å, Se₄ at 2.8 Å (the cut goes through a plane of Se₄, and leaves it partly filled, with Se₂)", "on_the_relaxed_bare_face": "each element's outermost atom lies at a depth of 0.0 Å for Se, 1.3 Å for Al and 1.8 Å for Zn", "hse06_gap_eV": 3.23, "r2scan_rvv10_gap_without_spin_orbit_coupling_eV": 2.89, "spin_orbit_coupling_included": true, "bare_ionisation_energy_eV": 7.28, "bare_electron_affinity_eV": 4.05}, "film": {"formula": "SrBi2Ta2O9", "space_group": "Cmc2_1", "lattice_lengths_A": [24.755, 5.533, 5.518], "face": "(100)", "cells_in_the_ending": 1, "outer_planes_before_relaxing": "O₂, Bi₂ at 1.3 Å, O₂ at 2.3 Å (the cut goes through a plane of O₄, and leaves it partly filled, with O₂)", "on_the_relaxed_bare_face": "each element's outermost atom lies at a depth of 0.0 Å for O, 1.1 Å for Bi, 4.2 Å for Ta and 6.3 Å for Sr", "note": "The lattice lengths are the unstrained crystal's, and the bare levels the strained film's.", "hse06_gap_eV": 3.74, "r2scan_rvv10_gap_without_spin_orbit_coupling_eV": 2.9, "spin_orbit_coupling_included": true, "bare_ionisation_energy_eV": 8.55, "bare_electron_affinity_eV": 4.81}, "fit": "2 cells of SrBi₂Ta₂O₉(100) on 1 of ZnAl₂Se₄(100), with [010] along [010], in 60.2 Å² and 161 atoms; the film is strained by +0.2% and −1.7% in the plane and +0.8% along its normal", "values": {"valence_offset_eV": -2.18, "conduction_offset_eV": -1.68, "work_of_separation_J_per_m2": 1.08, "shortest_distance_across_A": 1.81, "interface_dipole_eV": -0.92, "alignment": "staggered (type II), with the lower conduction edge in SrBi₂Ta₂O₉ and the higher valence edge in ZnAl₂Se₄"}, "standard_errors": {}, "definitions": {"valence_offset_eV": "The film's valence edge less the substrate's.", "conduction_offset_eV": "The film's conduction edge less the substrate's.", "work_of_separation_J_per_m2": "The energy to part the interface into two relaxed slabs, with the film still strained.", "shortest_distance_across_A": "The shortest distance between an atom of the substrate and one of the film.", "interface_dipole_eV": "How far joining raises the film's levels against the substrate's, from where a common vacuum level puts them."}, "search": ["the learned potential PET-MAD, with D3's dispersion, relaxed 32 placings, and has a work of separation of 1.11 J/m² for this one", "ZnAl₂Se₄ ends, before relaxing and in one cell of its face, in Se₂, ZnAl₂ at 1.5 Å, Se₄ at 2.8 Å (the cut goes through a plane of Se₄, and leaves it partly filled, with Se₂)", "SrBi₂Ta₂O₉ ends, before relaxing and in one cell of its face, in O₂, Bi₂ at 1.3 Å, O₂ at 2.3 Å (the cut goes through a plane of O₄, and leaves it partly filled, with O₂)"], "other_endings": [], "bonding": "shortest distance across 1.81 Å (O–Al, the film's atom first); contacts within 1.17 times their covalent radii and 0.7 Å of both atoms' shortest: O–Al 3.3 per nm² at 1.81–1.86 Å, O–Zn 1.7 per nm² at 2.03 Å, Bi–Se 6.6 per nm² at 2.73–3.01 Å", "structure": {"cell_A": [[5.543, 0.0, 0.0], [0.0, 10.852, 0.0], [0.0, 0.0, 60.48]], "symbols": "Se Se Zn Al Al Se Se Se Se Zn Al Al Se Se Se Se Zn Al Al Se Se Se Se Zn Al Al Se Se Se Se Zn Al Al Se Se Se Se Zn Al Al Se Se Se Se Zn Al Al Se Se O O Bi Bi O O Ta Ta O O O O Sr Sr O O O O O O Ta Ta O O Bi Bi O O O O Bi Bi O O Ta Ta O O O O Sr Sr O O O O Ta Ta O O O O Bi Bi O O O O Bi Bi O O Ta Ta O O O O Sr Sr O O O O O O Ta Ta O O Bi Bi O O O O Bi Bi O O Ta Ta O O O O Sr Sr O O O O Ta Ta O O O O Bi Bi O O", "substrate_atoms": 49, "positions_from_the_learned_potential_A": [[1.46, 1.28, 7.79], [4.11, 4.14, 7.9], [0.35, 0.46, 9.62], [5.17, 4.98, 9.72], [2.74, 2.65, 9.13], [4.13, 6.88, 10.68], [1.45, 9.42, 10.73], [1.42, 3.95, 10.8], [4.1, 1.47, 10.83], [2.76, 5.45, 12.18], [2.79, 10.84, 12.15], [0.01, 8.15, 12.16], [1.37, 1.41, 13.48], [4.23, 3.99, 13.53], [4.08, 9.42, 13.56], [1.4, 6.86, 13.62], [0.0, 0.0, 14.93], [5.54, 5.43, 14.93], [2.77, 2.71, 14.93], [4.14, 6.86, 16.24], [1.46, 9.42, 16.3], [1.31, 3.99, 16.33], [4.17, 1.43, 16.39], [2.77, 5.43, 17.7], [2.77, 0.0, 17.7], [0.0, 8.14, 17.7], [1.37, 1.43, 19.01], [4.23, 3.99, 19.07], [4.08, 9.42, 19.11], [1.4, 6.86, 19.16], [0.0, 0.0, 20.47], [0.0, 5.43, 20.47], [2.77, 2.71, 20.47], [4.14, 6.83, 21.85], [1.43, 9.33, 21.81], [1.36, 4.05, 21.86], [4.16, 1.4, 21.89], [2.75, 5.46, 23.39], [2.75, 10.8, 23.15], [0.01, 8.09, 23.32], [1.22, 1.45, 24.2], [4.4, 3.91, 24.49], [4.11, 9.48, 24.64], [1.25, 6.76, 24.87], [0.15, 10.77, 26.11], [5.39, 5.03, 26.4], [2.83, 2.49, 25.62], [2.1, 4.29, 27.02], [2.44, 0.51, 27.05], [2.9, 6.58, 52.69], [2.15, 3.86, 52.69], [3.49, 2.78, 51.6], [1.56, 5.5, 51.6], [3.28, 5.14, 50.28], [1.78, 7.85, 50.27], [3.88, 5.17, 48.48], [1.18, 7.88, 48.48], [5.23, 3.72, 48.55], [5.37, 6.43, 48.55], [2.58, 6.55, 48.0], [2.48, 3.84, 48.0], [1.13, 5.22, 46.39], [3.93, 7.93, 46.39], [0.9, 7.84, 46.39], [4.15, 5.13, 46.39], [2.43, 3.88, 44.67], [2.62, 6.58, 44.67], [5.44, 6.36, 44.28], [5.16, 3.65, 44.27], [1.16, 7.89, 44.27], [3.91, 5.17, 44.28], [1.49, 7.81, 42.42], [3.57, 5.12, 42.42], [1.35, 5.49, 41.42], [3.81, 2.77, 41.4], [5.38, 6.71, 40.19], [5.27, 3.99, 40.18], [2.5, 3.99, 40.13], [2.61, 6.72, 40.12], [1.04, 2.77, 38.91], [4.13, 5.5, 38.88], [0.8, 5.12, 37.89], [4.27, 7.81, 37.88], [1.14, 5.17, 36.03], [3.93, 7.89, 36.03], [2.39, 3.65, 36.04], [2.66, 6.36, 36.03], [5.39, 6.58, 35.63], [5.21, 3.87, 35.64], [3.91, 5.22, 33.91], [1.16, 7.93, 33.91], [3.67, 7.84, 33.92], [1.38, 5.13, 33.91], [5.22, 3.86, 32.27], [5.36, 6.57, 32.28], [3.95, 7.87, 31.83], [1.12, 5.16, 31.84], [2.62, 6.4, 31.75], [2.41, 3.7, 31.82], [4.45, 7.81, 29.97], [0.59, 5.14, 30.0], [4.06, 4.88, 29.23], [0.87, 2.4, 28.68], [4.93, 3.76, 27.68], [4.85, 6.3, 27.55], [2.9, 1.15, 52.69], [2.15, 9.29, 52.69], [3.49, 8.21, 51.6], [1.56, 0.07, 51.6], [3.28, 10.57, 50.28], [1.78, 2.43, 50.27], [3.88, 10.6, 48.48], [1.18, 2.46, 48.48], [5.23, 9.14, 48.55], [5.37, 1.01, 48.55], [2.58, 1.12, 48.0], [2.48, 9.26, 48.0], [1.13, 10.64, 46.39], [3.93, 2.5, 46.39], [0.9, 2.41, 46.39], [4.15, 10.55, 46.39], [2.43, 9.3, 44.67], [2.62, 1.16, 44.67], [5.44, 0.93, 44.28], [5.16, 9.07, 44.27], [1.16, 2.46, 44.27], [3.91, 10.6, 44.28], [1.49, 2.39, 42.42], [3.57, 10.54, 42.42], [1.35, 0.07, 41.42], [3.81, 8.2, 41.4], [5.38, 1.29, 40.19], [5.27, 9.42, 40.18], [2.5, 9.42, 40.13], [2.61, 1.29, 40.12], [1.04, 8.19, 38.91], [4.13, 0.07, 38.88], [0.8, 10.55, 37.89], [4.27, 2.38, 37.88], [1.14, 10.6, 36.03], [3.93, 2.46, 36.03], [2.39, 9.07, 36.04], [2.66, 0.94, 36.03], [5.39, 1.15, 35.63], [5.21, 9.3, 35.64], [3.91, 10.64, 33.91], [1.16, 2.5, 33.91], [3.67, 2.41, 33.92], [1.38, 10.55, 33.91], [5.23, 9.29, 32.22], [5.38, 1.15, 32.17], [3.93, 2.44, 31.85], [1.15, 10.57, 31.78], [2.65, 0.97, 31.81], [2.46, 9.1, 31.79], [4.22, 2.63, 29.99], [0.82, 10.58, 29.95], [4.19, 10.62, 29.01], [0.5, 7.73, 28.52], [5.08, 9.3, 27.6], [5.12, 1.1, 27.64]], "relaxed_positions_A": [[1.46, 1.28, 7.79], [4.11, 4.14, 7.9], [0.35, 0.46, 9.62], [5.17, 4.98, 9.72], [2.74, 2.65, 9.13], [4.13, 6.88, 10.68], [1.45, 9.42, 10.73], [1.42, 3.95, 10.8], [4.1, 1.47, 10.83], [2.76, 5.45, 12.18], [2.79, 10.84, 12.15], [0.01, 8.15, 12.16], [1.37, 1.41, 13.48], [4.23, 3.99, 13.53], [4.08, 9.42, 13.56], [1.4, 6.86, 13.62], [0.0, 0.0, 14.93], [5.54, 5.43, 14.93], [2.77, 2.71, 14.93], [4.14, 6.86, 16.24], [1.46, 9.42, 16.3], [1.31, 3.99, 16.33], [4.17, 1.43, 16.39], [2.77, 5.43, 17.7], [2.77, 0.0, 17.7], [0.0, 8.14, 17.7], [1.37, 1.43, 19.01], [4.23, 3.99, 19.07], [4.08, 9.42, 19.11], [1.4, 6.86, 19.16], [0.0, 0.0, 20.47], [0.0, 5.43, 20.47], [2.77, 2.71, 20.47], [4.14, 6.83, 21.86], [1.44, 9.32, 21.81], [1.36, 4.04, 21.87], [4.17, 1.41, 21.9], [2.75, 5.46, 23.38], [2.75, 10.79, 23.14], [0.01, 8.09, 23.32], [1.21, 1.46, 24.18], [4.41, 3.9, 24.48], [4.1, 9.47, 24.66], [1.25, 6.77, 24.9], [0.12, 10.82, 26.06], [5.39, 5.03, 26.4], [2.83, 2.49, 25.59], [2.11, 4.29, 27.01], [2.43, 0.51, 27.04], [2.9, 6.58, 52.72], [2.16, 3.86, 52.72], [3.5, 2.78, 51.63], [1.57, 5.5, 51.63], [3.28, 5.14, 50.31], [1.79, 7.86, 50.31], [3.89, 5.17, 48.52], [1.18, 7.89, 48.51], [5.23, 3.72, 48.59], [5.38, 6.43, 48.58], [2.58, 6.55, 48.03], [2.48, 3.84, 48.03], [1.14, 5.22, 46.42], [3.94, 7.93, 46.42], [0.91, 7.84, 46.42], [4.15, 5.13, 46.42], [2.44, 3.88, 44.7], [2.62, 6.58, 44.7], [5.44, 6.36, 44.31], [5.17, 3.65, 44.31], [1.17, 7.89, 44.3], [3.91, 5.18, 44.31], [1.5, 7.81, 42.45], [3.57, 5.12, 42.45], [1.36, 5.5, 41.46], [3.82, 2.77, 41.43], [5.39, 6.72, 40.22], [5.28, 3.99, 40.21], [2.5, 3.99, 40.16], [2.62, 6.72, 40.15], [1.05, 2.77, 38.94], [4.13, 5.5, 38.91], [0.8, 5.13, 37.92], [4.27, 7.81, 37.91], [1.14, 5.17, 36.06], [3.94, 7.89, 36.06], [2.4, 3.65, 36.07], [2.67, 6.36, 36.06], [5.39, 6.58, 35.66], [5.21, 3.88, 35.67], [3.91, 5.22, 33.95], [1.17, 7.93, 33.95], [3.68, 7.84, 33.95], [1.38, 5.13, 33.95], [5.22, 3.87, 32.29], [5.38, 6.57, 32.31], [3.96, 7.87, 31.84], [1.12, 5.16, 31.85], [2.64, 6.38, 31.79], [2.41, 3.68, 31.86], [4.45, 7.79, 29.99], [0.59, 5.16, 30.03], [4.06, 4.88, 29.22], [0.9, 2.41, 28.68], [4.94, 3.77, 27.7], [4.84, 6.3, 27.56], [2.9, 1.16, 52.72], [2.16, 9.29, 52.72], [3.5, 8.21, 51.63], [1.57, 0.07, 51.63], [3.28, 10.57, 50.31], [1.79, 2.43, 50.31], [3.89, 10.6, 48.52], [1.18, 2.46, 48.51], [5.23, 9.15, 48.59], [5.38, 1.01, 48.58], [2.58, 1.12, 48.03], [2.48, 9.26, 48.03], [1.14, 10.65, 46.42], [3.94, 2.5, 46.42], [0.91, 2.41, 46.42], [4.15, 10.55, 46.42], [2.44, 9.3, 44.7], [2.62, 1.16, 44.7], [5.44, 0.94, 44.31], [5.17, 9.07, 44.31], [1.17, 2.47, 44.3], [3.91, 10.6, 44.31], [1.5, 2.39, 42.45], [3.57, 10.54, 42.45], [1.36, 0.07, 41.46], [3.82, 8.2, 41.43], [5.39, 1.29, 40.22], [5.28, 9.42, 40.21], [2.5, 9.42, 40.16], [2.62, 1.29, 40.15], [1.05, 8.19, 38.94], [4.13, 0.08, 38.91], [0.8, 10.55, 37.92], [4.27, 2.38, 37.91], [1.14, 10.6, 36.06], [3.94, 2.46, 36.06], [2.4, 9.08, 36.07], [2.67, 0.94, 36.06], [5.39, 1.16, 35.66], [5.21, 9.3, 35.67], [3.91, 10.65, 33.95], [1.17, 2.5, 33.95], [3.68, 2.41, 33.95], [1.38, 10.55, 33.95], [5.23, 9.29, 32.24], [5.39, 1.16, 32.2], [3.93, 2.44, 31.87], [1.15, 10.58, 31.79], [2.66, 0.95, 31.85], [2.45, 9.09, 31.82], [4.22, 2.64, 30.01], [0.83, 10.58, 29.97], [4.19, 10.65, 29.0], [0.49, 7.74, 28.52], [5.07, 9.3, 27.61], [5.14, 1.12, 27.65]], "largest_force_eV_per_A": 0.076}, "notes_on_the_results": {"warnings": ["ZnAl₂Se₄'s bare levels, and so the dipole, are those of its partly filled plane, and may be far from a real surface's. So may the line-up, where the crystals hardly bond.", "SrBi₂Ta₂O₉'s bare levels, and so the dipole, are those of its partly filled plane, and may be far from a real surface's. So may the line-up, where the crystals hardly bond.", "The joined cell has rearranged, moving an atom of Se in ZnAl₂Se₄ by 2.0 Å, and another search could end elsewhere."]}, "run_times": ["structure search with the learned potential PET-MAD and D3 (161 atoms): 423 s on 16 vCPUs (Intel Xeon).", "r²SCAN+rVV10 potentials and edges of a bulk crystal in our DFT code, 2 runs (7 to 28 atoms): 7 to 16 s each on 16 vCPUs (AMD EPYC).", "HSE06 band edges of a bulk crystal in our DFT code (7 atoms): 12 s on 16 vCPUs (AMD EPYC).", "HSE06 band edges of a bulk crystal in our DFT code (28 atoms): 33 s on 60 vCPUs (AMD EPYC).", "r²SCAN+rVV10 relaxation of a slab in our DFT code, 3 runs (49 to 161 atoms): 86 to 792 s each on 16 vCPUs (Intel Xeon).", "r²SCAN+rVV10 single point of a slab in our DFT code, 3 runs (49 to 161 atoms): 37 to 295 s each on 16 vCPUs (Intel Xeon)."]}